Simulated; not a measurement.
{"material": "amorphous Si₆₀Al₃₄Y₆ oxynitride with 33% N", "family": "silicate, aluminate and oxynitride glasses", "design": {"Al": 34, "Mg": 0, "Sr": 0, "La": 0, "Y": 6, "Sc": 0, "Ta": 0, "Ti": 0, "nitrogen": 33}, "nominal_atomic_percent": {"Si": 23.57, "Al": 13.36, "Y": 2.36, "O": 40.67, "N": 20.03}, "method": "One small cell of this glass, which a learned potential quenched from the melt. r²SCAN in the DFT code relaxed the atoms without spin, in a cell whose volume the potential had set, and HSE06 was run on the result. A gap lies between a cell's highest filled and lowest empty levels at Γ, so tail and defect states count. The formation energy is from the elements' crystals and O₂ and N₂ molecules, with no correction. The quench is many orders of magnitude faster than any real melt's, and the glass has no hydrogen or pores, so a deposited film may be denser or lighter. This composition may crystallise, unmix or lose nitrogen when it is really melted.", "check_against_measurements": "None of these values has been checked against measurements.", "atoms_in_the_cell": {"Al": 11, "N": 16, "O": 32, "Si": 19, "Y": 1}, "shows_crystalline_order": false, "formation_energy_ev_per_atom": -2.325, "r2scan_gap_ev": 4.014, "hse06_gap_ev": 4.944, "relaxation": {"converged": true, "steps": 7, "energy_change_ev": -0.108, "largest_force_left_ev_per_angstrom": 0.044}, "structure_from_the_learned_potential": {"cubic_cell_side_angstrom": 9.877, "positions_angstrom": {"Al": [[9.029, 6.357, 2.382], [1.35, 2.206, 8.936], [5.914, 1.009, 3.995], [0.286, 4.25, 1.245], [1.29, 8.637, 2.803], [8.601, 3.474, 3.862], [8.77, 8.89, 1.029], [5.575, 9.602, 0.911], [2.728, 0.101, 0.27], [3.411, 5.627, 7.366], [9.586, 7.882, 7.688]], "N": [[8.026, 8.712, 7.181], [6.779, 6.182, 8.709], [1.932, 2.231, 5.374], [4.193, 0.881, 1.03], [1.944, 7.441, 3.99], [5.738, 3.403, 8.371], [4.143, 1.432, 3.806], [3.05, 9.455, 5.686], [1.462, 0.488, 3.344], [5.359, 8.512, 7.386], [0.961, 4.2, 6.627], [3.801, 3.998, 6.676], [8.296, 5.308, 3.794], [2.838, 4.658, 4.179], [1.0, 5.714, 2.026], [9.497, 6.231, 8.511]], "O": [[0.928, 7.94, 6.516], [2.116, 8.581, 1.197], [3.036, 9.38, 8.515], [5.603, 5.28, 3.978], [2.094, 5.616, 8.547], [3.039, 2.519, 8.803], [4.328, 6.279, 8.661], [2.289, 2.625, 2.054], [6.82, 7.309, 5.172], [7.219, 2.365, 0.694], [5.061, 8.03, 0.294], [1.218, 1.144, 0.491], [6.5, 0.262, 2.381], [8.581, 4.971, 0.942], [0.418, 1.669, 7.588], [9.748, 2.939, 2.424], [7.174, 9.52, 0.05], [3.642, 5.956, 2.316], [8.07, 3.921, 8.415], [4.567, 1.279, 7.128], [9.064, 2.603, 5.274], [0.636, 3.765, 9.435], [7.265, 2.289, 3.391], [9.011, 0.704, 1.774], [7.68, 1.37, 8.173], [6.879, 4.911, 6.189], [9.453, 9.104, 9.181], [4.673, 3.504, 2.245], [6.396, 9.873, 5.256], [9.509, 8.141, 2.509], [3.265, 6.818, 6.186], [8.074, 7.243, 0.908]], "Si": [[2.673, 0.899, 4.573], [3.97, 9.622, 7.177], [5.515, 7.371, 8.704], [8.023, 9.722, 8.501], [4.31, 4.727, 3.245], [8.219, 6.074, 9.634], [0.951, 1.598, 2.157], [7.597, 1.483, 1.988], [2.482, 3.817, 5.634], [0.458, 2.539, 6.228], [3.849, 2.06, 2.213], [6.962, 5.742, 4.764], [4.259, 2.764, 7.764], [0.668, 4.946, 8.158], [2.144, 5.942, 3.26], [2.249, 7.905, 5.604], [7.148, 2.654, 8.972], [6.733, 4.722, 7.771], [6.663, 8.594, 6.185]], "Y": [[2.892, 6.742, 0.412]]}}, "structure_relaxed_by_dft": {"cubic_cell_side_angstrom": 9.877, "positions_angstrom": {"Al": [[9.027, 6.367, 2.395], [1.331, 2.221, 8.923], [5.908, 0.991, 3.999], [0.283, 4.264, 1.229], [1.282, 8.64, 2.801], [8.6, 3.476, 3.864], [8.763, 8.881, 1.028], [5.565, 9.615, 0.897], [2.73, 0.099, 0.26], [3.446, 5.637, 7.341], [9.605, 7.875, 7.683]], "N": [[8.035, 8.699, 7.183], [6.788, 6.188, 8.697], [1.949, 2.219, 5.403], [4.188, 0.895, 1.016], [1.923, 7.436, 3.987], [5.71, 3.396, 8.388], [4.154, 1.437, 3.802], [3.046, 9.454, 5.692], [1.496, 0.491, 3.333], [5.366, 8.521, 7.391], [0.985, 4.182, 6.638], [3.831, 4.0, 6.649], [8.283, 5.311, 3.806], [2.817, 4.655, 4.177], [0.98, 5.728, 2.026], [9.512, 6.235, 8.545]], "O": [[0.945, 7.91, 6.516], [2.109, 8.57, 1.178], [3.035, 9.367, 8.517], [5.576, 5.276, 4.02], [2.119, 5.642, 8.506], [3.009, 2.513, 8.773], [4.351, 6.28, 8.65], [2.313, 2.658, 2.086], [6.807, 7.295, 5.194], [7.213, 2.362, 0.697], [5.057, 8.032, 0.297], [1.235, 1.172, 0.503], [6.48, 0.268, 2.371], [8.555, 4.949, 0.957], [0.377, 1.671, 7.592], [9.774, 2.945, 2.419], [7.169, 9.514, 0.043], [3.629, 5.949, 2.32], [8.042, 3.924, 8.432], [4.554, 1.272, 7.144], [9.071, 2.602, 5.269], [0.649, 3.796, 9.423], [7.276, 2.282, 3.377], [8.996, 0.689, 1.772], [7.63, 1.364, 8.162], [6.866, 4.888, 6.201], [9.444, 9.108, 9.185], [4.695, 3.512, 2.247], [6.412, 9.868, 5.256], [9.496, 8.152, 2.51], [3.308, 6.821, 6.156], [8.081, 7.227, 0.906]], "Si": [[2.693, 0.9, 4.583], [3.964, 9.618, 7.18], [5.523, 7.383, 8.707], [8.026, 9.723, 8.496], [4.301, 4.73, 3.254], [8.216, 6.048, 9.637], [0.995, 1.627, 2.17], [7.592, 1.466, 1.983], [2.487, 3.815, 5.641], [0.463, 2.543, 6.234], [3.86, 2.075, 2.21], [6.947, 5.733, 4.781], [4.234, 2.762, 7.748], [0.697, 4.972, 8.143], [2.133, 5.94, 3.264], [2.266, 7.894, 5.592], [7.128, 2.652, 8.976], [6.707, 4.713, 7.784], [6.665, 8.589, 6.189]], "Y": [[2.909, 6.739, 0.402]]}}, "run_times": ["a learned potential's quench at 7 K/ps in LAMMPS, 4 melts to a run, 4 runs (399 to 402 atoms): 4,329 to 4,925 s each on 4 vCPUs (AMD EPYC).", "a learned potential's quench of 6 small cells in LAMMPS (79 atoms): 274 s on 4 vCPUs (AMD EPYC).", "r²SCAN relaxation, 6 runs (79 to 81 atoms): 21 to 64 s each on 16 vCPUs (AMD EPYC, Intel Xeon).", "r²SCAN single point, 6 runs (79 to 81 atoms): 5 to 20 s each on 16 vCPUs (AMD EPYC, Intel Xeon).", "HSE06 single point, 6 runs (79 to 81 atoms): 12 to 48 s each on 16 vCPUs (AMD EPYC, Intel Xeon)."]}